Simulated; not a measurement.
{"formula": "Y2In3Ge", "space_group": "Pmm2", "property": "orbital make-up of the electronic states", "method": {"name": "r²SCAN, with Löwdin's projections of the states", "program": "our DFT code", "known_error": "In our tests on 61 crystals, our DFT code and VASP agreed within 0.05 eV on a centre and 1 point on a share nine times in ten, but another choice of orbitals often changes a share by 10 to 60% of itself, and typically moves a centre by 0.1 eV, or by 0.3 for an early metal's d and 0.7 for a metal's p."}, "notes": ["Our DFT code projects the states on free atoms' orbitals, made orthogonal by Löwdin's method, and our own script averages over energy, so counts and shares are approximate.", "A shell's centre is the mean energy of the middle 80% of its filled states, over all its element's atoms, and its marks are the means around their 10% and 90% points. Its count includes its share of the bonds, so a formally empty shell has one too.", "Energies are from the Fermi level, and states are counted down to −17 eV. A shell may have gaps between its marks, so its centre is a mean and needn't be a level. Weight in a distant band can pull a mark far out, and the centre too.", "Densities of states are of both spins, and are converged to about 5%, except beside narrow peaks and in dips. Those at the Fermi level are averaged over about 0.1 eV, so beside a steep edge they take in its tail.", "The rest of the states lies in shells that aren't named, such as most elements' outer s, or in no orbital, as between the atoms. Most metals' empty p shells aren't projected on, so their neighbours' counts and shares take in part of that weight.", "The d shell of Y is wide enough to take in part of the neighbours' states, so its weight in the filled states and at the Fermi level can be too high.", "These states are calculated without spin–orbit coupling, which would split In 5p."], "values": {"filled_shells": {"Y 4d": {"electrons_per_atom": 2.1, "centre_eV": -2.06, "lower_mark_eV": -6.8, "upper_mark_eV": -0.3}, "In 5s": {"electrons_per_atom": 1.0, "centre_eV": -6.61, "lower_mark_eV": -9.4, "upper_mark_eV": -2.8}, "In 5p": {"electrons_per_atom": 2.2, "centre_eV": -3.19, "lower_mark_eV": -7.8, "upper_mark_eV": -0.8}, "Ge 4s": {"electrons_per_atom": 1.3, "centre_eV": -8.93, "lower_mark_eV": -10.4, "upper_mark_eV": -3.4}, "Ge 4p": {"electrons_per_atom": 2.9, "centre_eV": -3.12, "lower_mark_eV": -6.6, "upper_mark_eV": -0.8}}, "states_at_the_fermi_level_per_eV_per_atom": 0.41, "mean_states_per_eV_per_atom_in_ranges_from_the_fermi_level": {"−1.5 to 0 eV": 0.5, "−0.3 to 0 eV": 0.49, "0 to 0.3 eV": 0.35, "0 to 1.5 eV": 0.47}, "shares_at_the_fermi_level_percent": {"Y 4d": 53, "In 5p": 26, "In 5s": 7, "Ge 4p": 6, "Ge 4s": 3, "the rest": 4}, "states_at_the_fermi_level_per_eV_per_atom_of_its_element": {"Y 4d": 0.64, "In 5s": 0.06, "In 5p": 0.21, "Ge 4s": 0.085, "Ge 4p": 0.15}}, "structure": {"cell": {"a": 3.899, "b": 4.717, "c": 8.047}, "sites": [["Y", "1a", 0, 0, 0], ["Y", "1b", 0, 0.5, 0.4613], ["In", "1c", 0.5, 0, 0.3112], ["In", "1c", 0.5, 0, 0.6529], ["In", "1d", 0.5, 0.5, 0.8283], ["Ge", "1d", 0.5, 0.5, 0.1563]], "relaxed_in": "r²SCAN", "starting_structure": "a guess, made by putting other elements into a structure that a learned potential had relaxed, and scaling its cell"}, "ground_state": {"method": "r²SCAN", "program": "our DFT code", "energy_above_hull_meV_per_atom": 195, "magnetic_order": "none"}, "notes_on_the_results": {"notes": ["Within 1.5 eV of the Fermi level the density of states, per eV and atom and averaged over about 0.1 eV, is highest (0.63) at the upper end of that range. Within 1.5 eV of the Fermi level it is lowest (0.31) at +0.30 eV."]}, "run_times": {"this_property": ["Our DFT code, r²SCAN single point with density of states (6 atoms, 360 k-points, 1,904-point k-mesh for the density of states): 29 s on 16 vCPUs (AMD EPYC)."]}}